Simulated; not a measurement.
{"material": "P6/mmm ZrB₂(0001) on Fm-3m CeO₂(111)", "family": "metals on semiconductors and insulators", "design": {"substrate": "CeO2", "film": "ZrB2", "fit": 1}, "method": "One abrupt interface between two stoichiometric slabs in vacuum, at 0 K, with the film strained to the substrate. Indices are on the axes of each space group's standard setting. Each crystal was relaxed beforehand in r²SCAN+rVV10 in VASP. The learned potential PET-MAD ranked its faces and endings, and with D3 chose the arrangement, and but for magnetic metals and some other magnets set the film's thinning and inner displacements and each slab's far face, which DFT holds as they are. r²SCAN+rVV10 in our DFT code (PAW, 480 eV, dipole correction) relaxed up to 6 Å on each side of the interface, and the same atoms of each slab alone, for up to three pairs of endings. The values are those of the pair with the highest work of separation less the cost of its two cuts, which is the potential's less what the bare slabs gain in DFT. Band edges are those of the unstrained bulk crystals in HSE06, plus any spin–orbit shift from r²SCAN in VASP, lined up by the atoms' potentials in each slab's middle, and followed to the interface along any field there.", "check_against_measurements": {"summary": "The barriers were compared with published measurements on 249 pairs, whatever face was measured and with a pair's two barriers related by its measured gap, and were 0.45 eV off for electrons and 0.53 for holes (root mean square), with the largest misses on wide gaps. Their differences between two substrates under one metal beat predicting none, though for electrons only narrowly without the gaps of over 5 eV, but those between two metals on one substrate didn't: they were 0.44 eV off against 0.38, though 70% of those measured at 0.2 eV or more had the right sign. The works were compared with those of 62 pairs, mostly from liquid drops on ceramics or glass and then raised by 28% (the median by which the solid metals' calculated surface energies exceed their liquids' measured surface tensions), and were 0.76 J/m² too high on average, most of all on nitrides, SiC and diamond, and their differences were worse than predicting none (1.04 against 0.54 J/m²). The dipole is unchecked. Where two metals' barriers were calculated to differ by 0.65 eV or more, the measured difference was typically a third of that, so a ranking of metals is the calculation's, and may not hold in real contacts. The 25 electron barriers that were calculated at 0.6 eV or less, with 1.5 eV or more for holes, were 0.5 eV too low on average. About a fifth of the library was added after this comparison: most of its magnets, ordered alloys and semimetals, every crystal of over 24 atoms, and those with Pr, Nd or a noble gas. Eleven electron barriers with those metals, seven of them Cr's, were then 0.77 eV off, or 0.43 without Cr on BN, which was 2.2 eV too low. Three more were stopped unfinished.", "properties": {"electron barrier": {"bar": "missed, with an error in a change of substrate of 0.63 eV, against a bar of 0.40 and 1.31 for predicting no change", "least_change_taken_as_resolved": "0.65 eV"}, "hole barrier": {"bar": "missed, with an error in a change of substrate of 0.80 eV, against a bar of 0.40 and 1.71 for predicting no change", "least_change_taken_as_resolved": "0.8 eV"}}, "failed": {"a barrier's change between two metals on one substrate": "an error of 0.44 eV, against a bar of 0.40 and 0.38 for predicting no change", "work of separation": "an error in a change of 1.04 J/m², against a bar of 0.45 and 0.54 for predicting no change"}}, "known_limit": "Against measurements of liquid metals on crystals with a gap, this method's works of separation did worse than predicting no change. They are those of ideal, clean faces, and can be many times the measured ones, above all on diamond, SiC and nitrides.", "warnings": ["Nothing tests how far the two crystals would react in time, or whether this interface could be grown. Other faces, endings or oxygen contents can give very different values."], "caution": "Some of these results are doubtful; see the notes after them.", "substrate": {"formula": "CeO2", "space_group": "Fm-3m", "lattice_lengths_A": [5.422, 5.422, 5.422], "face": "(111)", "cells_in_the_ending": 1, "outer_planes_before_relaxing": "O, Ce at 0.8 Å, O at 1.6 Å", "on_the_relaxed_bare_face": "each element's outermost atom lies at a depth of 0.0 Å for O and 0.8 Å for Ce", "hse06_gap_eV": 3.48, "r2scan_rvv10_gap_without_spin_orbit_coupling_eV": 2.23, "spin_orbit_coupling_included": true, "bare_ionisation_energy_eV": 7.22, "bare_electron_affinity_eV": 3.74}, "film": {"formula": "ZrB2", "space_group": "P6/mmm", "lattice_lengths_A": [3.165, 3.165, 3.547], "face": "(0001)", "cells_in_the_ending": 1, "outer_planes_before_relaxing": "Zr, B₂ at 1.8 Å", "on_the_relaxed_bare_face": "each element's outermost atom lies at a depth of 0.0 Å for Zr and 1.6 Å for B", "note": "The lattice lengths are the unstrained crystal's, and the bare levels the strained film's.", "bare_work_function_eV": 4.66}, "fit": "4 cells of ZrB₂(0001) on 3 of CeO₂(111), with [2-1-10] along [1-21], in 38.2 Å² and 102 atoms; the film is strained by +4.9% and +4.9% in the plane and −2.3% along its normal", "values": {"electron_barrier_eV": 0.71, "hole_barrier_eV": 2.77, "work_of_separation_J_per_m2": 3.25, "shortest_distance_across_A": 2.02, "interface_dipole_eV": 0.21}, "standard_errors": {"electron_barrier_eV": 0.2, "hole_barrier_eV": 0.2, "interface_dipole_eV": 0.2}, "definitions": {"electron_barrier_eV": "The substrate's conduction edge less the Fermi level.", "hole_barrier_eV": "The Fermi level less the substrate's valence edge.", "work_of_separation_J_per_m2": "The energy to part the interface into two relaxed slabs, with the film still strained.", "shortest_distance_across_A": "The shortest distance between an atom of the substrate and one of the film.", "interface_dipole_eV": "How far joining raises the film's levels against the substrate's, from where a common vacuum level puts them.", "standard_errors": "Rough allowances for tied endings, a field in a slab, charge in r²SCAN's bands or a semimetal's gap on the k-mesh. They aren't statistical, and leave out the method's own error."}, "search": ["the learned potential PET-MAD, with D3's dispersion, relaxed 32 placings of 2 pairs of endings, and has a work of separation of 3.71 J/m² for this one", "CeO₂ ends, before relaxing and in one cell of its face, in O, Ce at 0.8 Å, O at 1.6 Å", "ZrB₂ ends, before relaxing and in one cell of its face, in Zr, B₂ at 1.8 Å"], "other_endings": ["1 more pair of endings gave no result in DFT"], "bonding": "shortest distance across 2.02 Å (Zr–O, the film's atom first); contacts within 1.17 times their covalent radii and 0.7 Å of both atoms' shortest: Zr–O 18.3 per nm² at 2.02–2.40 Å", "structure": {"cell_A": [[0.0, 6.641, 0.0], [-5.751, -3.32, 0.0], [0.0, 0.0, 44.8]], "symbols": "O Ce O O Ce O O Ce O O Ce O O Ce O O Ce O O Ce O O Ce O O Ce O O Ce O O Ce O O Ce O O Ce O O Ce O O Ce O O Ce O O Ce O O Ce O B B Zr B B Zr B B Zr B B Zr B B Zr B B Zr B B Zr B B Zr B B Zr B B Zr B B Zr B B Zr B B Zr B B Zr B B Zr B B Zr", "substrate_atoms": 54, "positions_from_the_learned_potential_A": [[-3.83, 0.0, 6.79], [-1.92, 1.11, 7.55], [-3.83, 2.21, 8.35], [-1.92, 1.11, 9.87], [-3.84, 2.22, 10.66], [-3.83, -0.0, 11.44], [-3.83, 2.21, 13.0], [-3.83, 0.0, 13.78], [-1.92, 1.11, 14.57], [-3.83, 0.0, 16.13], [-1.92, 1.11, 16.91], [-3.83, 2.21, 17.7], [-1.92, 1.11, 19.3], [-3.84, 2.21, 20.0], [-3.8, 0.02, 20.93], [-3.9, 2.25, 22.58], [-3.79, 0.03, 23.13], [-1.92, 1.11, 24.08], [-5.75, 3.32, 6.79], [-3.83, 4.43, 7.55], [-5.75, -1.11, 8.35], [-3.83, -2.21, 9.87], [-0.0, 2.22, 10.66], [-5.75, 3.32, 11.44], [0.0, 2.21, 13.0], [-0.0, 0.0, 13.78], [-3.83, 4.43, 14.57], [-0.0, 0.0, 16.13], [-3.83, -2.21, 16.91], [0.0, 2.21, 17.7], [-3.83, 4.43, 19.32], [-0.0, 2.22, 20.0], [-0.04, 0.02, 20.93], [-5.69, -1.07, 22.58], [-0.05, 0.03, 23.13], [-3.83, 4.42, 24.78], [-1.91, 3.32, 6.79], [-5.75, 1.11, 7.55], [-1.92, 5.54, 8.35], [-5.75, 1.11, 9.87], [-1.92, -1.1, 10.66], [-1.92, 3.32, 11.44], [-1.92, 5.53, 13.0], [-1.92, 3.32, 13.78], [-5.75, 1.11, 14.57], [-1.92, 3.32, 16.13], [0.0, 4.43, 16.91], [-1.92, 5.53, 17.7], [-0.0, 4.43, 19.32], [-1.92, 5.53, 20.0], [-1.92, 3.28, 20.93], [-1.92, 5.46, 22.58], [-1.92, 3.26, 23.13], [-0.0, 4.42, 24.78], [-3.83, 4.42, 38.0], [-2.87, 2.76, 38.01], [-4.79, 2.76, 36.46], [-3.83, 4.42, 34.7], [-2.87, 2.76, 34.7], [-4.79, 2.76, 32.98], [-3.83, 4.42, 31.25], [-2.87, 2.76, 31.25], [-4.79, 2.76, 29.52], [-3.83, 4.42, 27.84], [-2.88, 2.78, 27.78], [-4.76, 2.74, 26.12], [-3.83, 1.1, 38.0], [-2.87, -0.56, 38.01], [-4.79, -0.56, 36.46], [-3.83, 1.1, 34.7], [-2.87, -0.56, 34.7], [-4.79, -0.56, 32.98], [-3.83, 1.1, 31.25], [-2.87, -0.56, 31.25], [-4.79, -0.56, 29.52], [-3.85, 1.09, 27.78], [-2.89, -0.57, 27.79], [-4.82, -0.58, 26.13], [-0.96, 6.08, 38.0], [-5.75, 1.1, 38.01], [-1.92, 4.42, 36.46], [-0.96, 6.08, 34.7], [-5.75, 1.1, 34.7], [-1.91, 4.42, 32.98], [-0.96, 6.08, 31.25], [-5.75, 1.1, 31.25], [-1.92, 4.42, 29.52], [-0.94, 6.07, 27.78], [-5.75, 1.1, 27.85], [-1.92, 4.46, 26.13], [-0.96, 2.76, 38.0], [-5.75, -2.22, 38.01], [-1.92, 1.1, 36.46], [-0.96, 2.76, 34.7], [-5.75, -2.22, 34.7], [-1.91, 1.1, 32.98], [-0.96, 2.76, 31.25], [-5.75, -2.22, 31.25], [-1.92, 1.1, 29.52], [-0.96, 2.78, 27.78], [-5.73, -2.23, 27.78], [-1.91, 1.1, 26.11]], "relaxed_positions_A": [[-3.83, 0.0, 6.79], [-1.92, 1.11, 7.55], [-3.83, 2.21, 8.35], [-1.92, 1.11, 9.87], [-3.84, 2.22, 10.66], [-3.83, -0.0, 11.44], [-3.83, 2.21, 13.0], [-3.83, 0.0, 13.78], [-1.92, 1.11, 14.57], [-3.83, 0.0, 16.13], [-1.92, 1.11, 16.91], [-3.83, 2.21, 17.7], [-1.92, 1.11, 19.29], [-3.84, 2.21, 20.02], [-3.81, 0.01, 20.92], [-3.89, 2.24, 22.56], [-3.79, 0.02, 23.14], [-1.93, 1.11, 24.11], [-5.75, 3.32, 6.79], [-3.83, 4.43, 7.55], [-5.75, -1.11, 8.35], [-3.83, -2.21, 9.87], [-0.0, 2.22, 10.66], [-5.75, 3.32, 11.44], [0.0, 2.21, 13.0], [0.0, 0.0, 13.78], [-3.83, 4.43, 14.57], [0.0, 0.0, 16.13], [-3.83, -2.21, 16.91], [0.0, 2.21, 17.7], [-3.84, 4.43, 19.31], [-0.0, 2.21, 20.02], [-0.03, 0.02, 20.92], [-5.7, -1.08, 22.56], [-0.04, 0.02, 23.15], [-3.83, 4.42, 24.73], [-1.91, 3.32, 6.79], [-5.75, 1.11, 7.55], [-1.92, 5.54, 8.35], [-5.75, 1.11, 9.87], [-1.92, -1.1, 10.66], [-1.92, 3.32, 11.44], [-1.92, 5.53, 13.0], [-1.92, 3.32, 13.78], [-5.75, 1.11, 14.57], [-1.92, 3.32, 16.13], [0.0, 4.43, 16.91], [-1.92, 5.53, 17.7], [-0.0, 4.43, 19.31], [-1.92, 5.53, 20.02], [-1.92, 3.29, 20.92], [-1.92, 5.48, 22.56], [-1.92, 3.27, 23.14], [0.0, 4.42, 24.73], [-3.84, 4.42, 38.03], [-2.88, 2.76, 38.03], [-4.8, 2.76, 36.49], [-3.84, 4.42, 34.72], [-2.88, 2.76, 34.72], [-4.79, 2.76, 33.01], [-3.84, 4.42, 31.27], [-2.88, 2.76, 31.27], [-4.79, 2.76, 29.55], [-3.84, 4.42, 27.85], [-2.89, 2.78, 27.79], [-4.78, 2.75, 26.16], [-3.84, 1.1, 38.03], [-2.88, -0.56, 38.03], [-4.8, -0.56, 36.49], [-3.84, 1.1, 34.72], [-2.88, -0.56, 34.72], [-4.79, -0.56, 33.01], [-3.84, 1.1, 31.27], [-2.88, -0.56, 31.27], [-4.8, -0.56, 29.55], [-3.86, 1.1, 27.79], [-2.89, -0.58, 27.8], [-4.81, -0.57, 26.16], [-0.96, 6.08, 38.03], [-5.75, 1.1, 38.03], [-1.92, 4.42, 36.49], [-0.96, 6.08, 34.72], [-5.75, 1.1, 34.72], [-1.92, 4.42, 33.01], [-0.96, 6.08, 31.27], [-5.75, 1.1, 31.27], [-1.92, 4.42, 29.55], [-0.94, 6.06, 27.8], [-5.75, 1.1, 27.85], [-1.92, 4.44, 26.16], [-0.96, 2.76, 38.03], [-5.75, -2.22, 38.03], [-1.92, 1.1, 36.49], [-0.96, 2.76, 34.72], [-5.75, -2.22, 34.72], [-1.92, 1.1, 33.01], [-0.96, 2.76, 31.27], [-5.75, -2.22, 31.27], [-1.92, 1.1, 29.54], [-0.95, 2.79, 27.8], [-5.73, -2.22, 27.8], [-1.91, 1.1, 26.13]], "largest_force_eV_per_A": 0.019}, "notes_on_the_results": {"warnings": ["The Fermi level has reached r²SCAN's own conduction band, whose carriers hold it back, so the barriers are less sure. The edges are read just behind the relaxed atoms."]}, "run_times": ["structure search with the learned potential PET-MAD and D3 (102 atoms): 166 s on 16 vCPUs (AMD EPYC).", "r²SCAN+rVV10 potentials and edges of a bulk crystal in our DFT code (3 atoms): 14 s on 16 vCPUs (AMD EPYC).", "HSE06 band edges of a bulk crystal in our DFT code (3 atoms): 74 s on 16 vCPUs (AMD EPYC).", "r²SCAN+rVV10 relaxation of a slab in our DFT code, 2 runs (54 to 102 atoms): 330 to 5,511 s each on 16 vCPUs (AMD EPYC).", "r²SCAN+rVV10 single point of a slab in our DFT code, 2 runs (54 to 102 atoms): 281 to 4,196 s each on 16 vCPUs (AMD EPYC, Intel Xeon).", "r²SCAN+rVV10 relaxation of a slab in our DFT code, 2 runs (48 atoms): 76 to 83 s each on 16 vCPUs (AMD EPYC, Intel Xeon).", "r²SCAN+rVV10 single point of a slab in our DFT code, 2 runs (48 atoms): 30 to 44 s each on 16 vCPUs (AMD EPYC, Intel Xeon)."]}